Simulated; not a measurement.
{"subject": "Diffusion of B as an interstitial along the coincidence interface of tetragonal MoSi2(110) with Ti-terminated TiN(111)", "series": ["Interstitials diffusing along the coincidence interface of tetragonal MoSi2(110) with Ti-terminated TiN(111), in which the moving element changes", "Diffusion of B as an interstitial along interfaces of MoSi2 (C11b), in which the liner or cap changes"], "method": "Plane-wave PAW r²SCAN, at a cutoff of 510 eV, with no spin–orbit coupling, zero-point energy, tunnelling or entropy. The periodic cell has 135 sites and one defect, 9.0 Å from its images. Its size is fixed, as are the atoms at its second interface, 13.6 Å away through the MoSi2 and 9.6 Å on the other side. The perfect crystal's cell has 81 sites, and meshes that are about as dense. The perfect crystal's lowest form was also relaxed in r²SCAN in a cell of 432 sites. That changes its lowest energy by -0.38 eV in r²SCAN, -0.33 eV in PBEsol and -0.31 eV in RPBE, and the segregation energies count from there. The perfect crystal's barriers are still the smaller cell's. A learned potential proposed the defect's forms and the hops between them, some of several atoms at once, from 4.5 Å into the MoSi2, where heights are negative, to 1.0 Å beyond the interface. The guest wasn't tried on the sites of the TiN or inside that, where it may lie lower. An optimiser of ours then relaxed on r²SCAN's forces the forms that might be lowest, and the forms and saddles of the lowest routes, aiming at 0.03 eV/Å, on 6 k-points and with a Gaussian smearing of 0.25 eV. Those runs had no spin. Hops in which atoms pass from site to site in a ring round the cell, or that take an antisite about half its width from the rest of the defect, were left out. Each relaxed hop was traced from end to end, in steps that move no atom by more than about 1 Å, so a short one may have no points but its ends and its top. No frequencies were calculated. Each energy is a single point on 35 k-points, with a search for lower electronic states, extrapolated from a smearing of 0.15 eV. There the program solves a few k-points and interpolates to the rest, and the search's trials take a coarser mesh. The other methods are such single points on r²SCAN's deciding structures, on 35 k-points, scaled to their own volume of MoSi2: PBEsol (480 eV, lengths × 0.9978) and RPBE (480 eV, lengths × 1.0101). Lengths, charges and moments are r²SCAN's. A route is a chain of hops that carries B on without end, at least partly along the named direction, and its migration barrier is its highest point over that defect's lowest form. Each migration barrier counts from the lowest state in its own cell, so where the interface binds the mover it can have a higher one than the crystal and still carry more.", "known_errors": "In random cases without a gap, a second search, twice as hard and on another potential, changed the easiest direction's value by 0.03 eV on average (2% of the mean value), and by over 0.1 eV in 4 of 32, and the other direction's by 0.02 eV on average (1% of the mean value), and by over 0.1 eV in 3 of 32. In tests, mostly of metals' grain boundaries, a new search in a cell of about twice the area changed the easiest direction's value by 0.15 eV on average (8% of the mean value), and by over 0.1 eV in 7 of 12, and the other direction's by 0.13 eV on average (6% of the mean value), and by over 0.1 eV in 3 of 11. One ordered boundary or interface at 0 K isn't a real one, which is more disordered and has many routes. In MoSi2 and WSi2 a defect's energy can converge slowly with the cell's size. So a weak binding's sign may differ at a lower coverage. ", "lab_check": "This sort missed its lab check, of activation energies along wires' interfaces. Differences between liners or caps were off by 0.39 eV, or 128% of their measured size. Real liners and caps are often amorphous, and ours are crystals.", "clean_interface": {"method": "r²SCAN", "surface_cells_of_wire_and_partner": [4, 9], "angle_between_their_shortest_lattice_vectors_deg": 0.1, "wire_strain_percent": 0, "partner_principal_strains_percent": [0.9, 0.6], "wire_thickness_A": 13.6, "partner_thickness_A": 9.6, "wire_atoms_in_a_full_layer": 12, "wire_atoms_added_at_the_interface": 0, "wires_outer_layers": [{"atoms": 12, "spacing_from_the_partners_first_layer_A": 2.34}], "pairs_across_the_interface": {"Mo-N": {"shortest_A": 3.6}, "Mo-Ti": {"shortest_A": 2.52, "within_3.77_A": {"pairs_per_nm2": 24.0, "mean_A": 3.26}}, "Si-N": {"shortest_A": 3.49}, "Si-Ti": {"shortest_A": 2.47, "within_3.25_A": {"pairs_per_nm2": 19.8, "mean_A": 2.66}}}, "work_of_separation_J_m2": 4.33, "work_of_parting_one_layer_within_the_wire_J_m2": 3.93, "found_by": "learned potentials' searches over translations and the number of the wire's formula units, with the lowest forms relaxed in r²SCAN. The orientation and termination were chosen, and the interface was kept sharp."}, "in_the_perfect_crystal": [{"defect": "B as an interstitial", "searched": {"PET-MAD": {"starts": 30, "forms": 3, "paths": 15}, "r²SCAN": {"forms": 2, "paths": 1, "further_tops_looked_at": 1}}, "forms": [{"form": "A", "B": {"neighbours_A": {"Si": [1.99, 1.99, 1.99, 1.99], "Mo": [2.48, 2.49, 2.49, 2.49]}, "next_atom_beyond_those_A": 3.63, "Voronoi_volume_A3": 8.9, "Bader_charge_e": -2.36}, "over_the_lowest_form_eV": {"r²SCAN": 0.0}}, {"form": "B", "B": {"neighbours_A": {"Mo": [1.91, 1.91], "Si": [2.11, 2.11, 2.11, 2.11]}, "next_atom_beyond_those_A": 3.11, "Voronoi_volume_A3": 8.6, "Bader_charge_e": -1.7}, "over_the_lowest_form_eV": {"r²SCAN": 1.64}}], "main_hops": [{"hop": 1, "between_forms": ["A", "B"], "atoms_that_move_A": [["B", 1.95]], "B_at_the_top": {"neighbours_A": {"Si": [1.96, 1.96, 2.49, 2.5, 2.53, 2.54], "Mo": [2.02, 2.02]}, "next_atom_beyond_those_A": 3.51, "Voronoi_volume_A3": 9.0, "Bader_charge_e": -1.57}, "top_over_its_two_ends_eV": {"r²SCAN": [2.15, 0.51]}, "top_over_the_lowest_form_eV": {"r²SCAN": 2.15}}], "lowest_route_in_any_direction": {"hops_in_a_repeat": 4, "repeat_A": 7.82, "highest_hop": 1, "migration_barrier_eV": {"r²SCAN": 2.15, "PBEsol": 1.95, "RPBE": 1.8}}}], "at_the_interface": [{"defect": "B as an interstitial", "searched": {"PET-MAD": {"starts": 141, "forms": 30, "paths": 215}, "r²SCAN": {"forms": 6, "paths": 7, "further_tops_looked_at": 1}}, "forms": [{"form": "A", "B": {"height_A": -0.22, "neighbours_A": {"Si": [1.89, 1.95], "Ti": [2.12, 2.27, 2.33], "Mo": [2.45, 2.46]}, "next_atom_beyond_those_A": 3.02, "Voronoi_volume_A3": 9.7, "Bader_charge_e": -2.3}, "over_the_lowest_form_eV": {"r²SCAN": 0.0}}, {"form": "B", "B": {"height_A": -0.15, "neighbours_A": {"Si": [1.89, 2.01], "Ti": [2.07, 2.25, 2.25], "Mo": [2.45, 2.46]}, "next_atom_beyond_those_A": 2.99, "Voronoi_volume_A3": 9.5, "Bader_charge_e": -2.23}, "over_the_lowest_form_eV": {"r²SCAN": 0.51}}, {"form": "C", "B": {"height_A": -0.17, "neighbours_A": {"Si": [1.9, 1.98], "Ti": [2.09, 2.27, 2.42], "Mo": [2.23]}, "next_atom_beyond_those_A": 2.8, "Voronoi_volume_A3": 9.8, "Bader_charge_e": -2.09}, "over_the_lowest_form_eV": {"r²SCAN": 0.92}}, {"form": "D", "B": {"height_A": -0.01, "neighbours_A": {"Si": [1.95, 2.08], "Ti": [2.06, 2.09], "Mo": [2.07]}, "next_atom_beyond_those_A": 2.41, "Voronoi_volume_A3": 9.5, "Bader_charge_e": -1.95}, "over_the_lowest_form_eV": {"r²SCAN": 1.27}}], "main_hops": [{"hop": 1, "between_forms": ["A", "B"], "atoms_that_move_A": [["B", 2.62]], "B_at_the_top": {"height_A": -0.06, "neighbours_A": {"Si": [1.96, 2.42, 2.53], "Mo": [1.99], "Ti": [2.03, 2.27, 2.3], "N": [2.49]}, "next_atom_beyond_those_A": 3.49, "Voronoi_volume_A3": 9.5, "Bader_charge_e": -1.59}, "top_over_its_two_ends_eV": {"r²SCAN": [1.38, 0.87]}, "top_over_the_lowest_form_eV": {"r²SCAN": 1.38}}, {"hop": 2, "between_forms": ["D", "C"], "atoms_that_move_A": [["B", 1.04]], "B_at_the_top": {"height_A": -0.03, "neighbours_A": {"Si": [1.89, 2.43], "Ti": [2.06, 2.2, 2.27], "Mo": [2.06]}, "next_atom_beyond_those_A": 2.59, "Voronoi_volume_A3": 9.7, "Bader_charge_e": -1.75}, "top_over_its_two_ends_eV": {"r²SCAN": [0.19, 0.54]}, "top_over_the_lowest_form_eV": {"r²SCAN": 1.46}}, {"hop": 3, "between_forms": ["B", "C"], "atoms_that_move_A": [["B", 2.67]], "B_at_the_top": {"height_A": -0.17, "neighbours_A": {"Si": [1.86, 2.28], "Ti": [2.02, 2.25], "Mo": [2.16]}, "next_atom_beyond_those_A": 2.67, "Voronoi_volume_A3": 10.3, "Bader_charge_e": -1.71}, "top_over_its_two_ends_eV": {"r²SCAN": [1.67, 1.26]}, "top_over_the_lowest_form_eV": {"r²SCAN": 2.18}}, {"hop": 4, "between_forms": ["A", "D"], "atoms_that_move_A": [["B", 2.8]], "B_at_the_top": {"height_A": -0.17, "neighbours_A": {"Si": [1.85, 2.16], "Ti": [1.99, 2.27], "Mo": [2.26]}, "next_atom_beyond_those_A": 2.77, "Voronoi_volume_A3": 10.3, "Bader_charge_e": -1.81}, "top_over_its_two_ends_eV": {"r²SCAN": [2.53, 1.26]}, "top_over_the_lowest_form_eV": {"r²SCAN": 2.53}}], "lowest_route_along_[-111]": {"hops_in_a_repeat": 4, "repeat_A": {"[-111]": 4.5, "the normal to [-111]": 7.84}, "highest_hop": 4, "migration_barrier_eV": {"r²SCAN": 2.53, "PBEsol": 2.4, "RPBE": 2.3}}, "lowest_route_along_the_normal_to_[-111]": {"hops_in_a_repeat": 4, "repeat_A": {"[-111]": 4.5, "the normal to [-111]": 7.84}, "highest_hop": 4, "migration_barrier_eV": {"r²SCAN": 2.53, "PBEsol": 2.4, "RPBE": 2.3}}}], "result": {"in the perfect crystal": {"migration_barrier_eV": {"r²SCAN": 2.15, "PBEsol": 1.95, "RPBE": 1.8}}, "along [-111]": {"migration_barrier_eV": {"r²SCAN": 2.53, "PBEsol": 2.4, "RPBE": 2.3}}, "along the normal to [-111]": {"migration_barrier_eV": {"r²SCAN": 2.53, "PBEsol": 2.4, "RPBE": 2.3}}, "segregation_energy_eV_negative_if_bound": {"r²SCAN": -1.53, "PBEsol": -1.48, "RPBE": -1.48}, "easiest_top_over_the_lowest_state_in_the_perfect_crystal_eV": {"r²SCAN": 1.0, "PBEsol": 0.92, "RPBE": 0.83}, "easiest_direction_less_the_perfect_crystal_eV": {"r²SCAN": 0.38, "PBEsol": 0.45, "RPBE": 0.51}, "agreement": "The methods agree on the sign. In r²SCAN, PBEsol and RPBE the migration barrier is higher along the interface. They span 0.13 eV, or 25% of the largest.", "with_the_segregation_energy_counted": {"about": "That difference plus the segregation energy is the change in the activation energy of the flux that this defect carries, while it's dilute and in equilibrium with the perfect crystal. A strongly bound one soon fills its sites, and then gains less. Another defect may carry more.", "easiest_direction_less_the_perfect_crystal_eV": {"r²SCAN": -1.15, "PBEsol": -1.03, "RPBE": -0.97}, "agreement": "The methods agree on the sign. In r²SCAN, PBEsol and RPBE that flux has a lower activation energy along the interface. They span 0.18 eV, or 16% of the largest."}, "log10_rates": {"about": "The common logarithm of (kT/h) exp(−E/kT), per second, with that migration barrier as E. The prefactor is assumed, and entropies and correlation are left out, so it may be off by a few powers of ten. It's for a defect that is already there.", "at_100_C": {"easiest direction": {"r²SCAN": -21.3, "PBEsol": -19.5, "RPBE": -18.2, "spread": 3.1}, "perfect crystal": {"r²SCAN": -16.1, "PBEsol": -13.4, "RPBE": -11.4, "spread": 4.7}}, "at_400_C": {"easiest direction": {"r²SCAN": -5.8, "PBEsol": -4.8, "RPBE": -4.1, "spread": 1.7}, "perfect crystal": {"r²SCAN": -2.9, "PBEsol": -1.5, "RPBE": -0.3, "spread": 2.6}}}}, "structures": {"of": "B as an interstitial, at the interface, relaxed in r²SCAN", "cell_A": [[9.0347, 0.0, 0.0], [4.4959, 7.8367, 0.0], [1.122, 0.6498, 23.1592]], "interface_at_z_A": 11.58, "symbols": "Mo Si Si Mo Si Si Mo Si Si Mo Si Si N N N N N N N N N Ti Ti Ti Ti Ti Ti Ti Ti Ti Mo Si Si Mo Si Si Mo Si Si Mo Si Si Mo Si Si Mo Si Si Mo Si Si Mo Si Si Mo Si Si Mo Si Si Mo Si Si Mo Si Si Mo Si Si Mo Si Si Mo Si Si Mo Si Si Mo Si Si Mo Si Si Mo Si Si Mo Si Si Ti Ti Ti Ti Ti Ti Ti Ti Ti N N N N N N N N N Ti Ti Ti Ti Ti Ti Ti Ti Ti N N N N N N N N N Ti Ti Ti Ti Ti Ti Ti Ti Ti B", "lowest_form_A": [[6.08, 7.78, 22.3], [3.79, 1.31, 22.15], [10.63, 2.57, 22.5], [10.6, 7.78, 22.23], [8.43, 1.29, 22.16], [6.06, 2.59, 22.18], [3.84, 3.87, 22.32], [6.07, 5.16, 22.48], [12.87, 6.44, 22.18], [8.34, 3.87, 22.3], [10.64, 5.1, 22.15], [8.3, 6.46, 22.19], [10.6, 6.02, 18.74], [7.62, 0.83, 18.73], [9.1, 3.43, 18.81], [4.58, 6.04, 18.8], [1.58, 0.82, 18.81], [3.08, 3.43, 18.8], [7.6, 6.05, 18.8], [4.58, 0.82, 18.74], [6.09, 3.43, 18.8], [9.11, 5.2, 19.95], [10.59, 7.78, 19.71], [7.58, 2.53, 19.94], [12.1, 5.19, 19.9], [13.57, 7.78, 19.94], [10.6, 2.55, 20.03], [6.1, 5.18, 20.01], [7.62, 7.78, 19.95], [4.6, 2.54, 19.9], [6.08, 5.2, 1.38], [8.33, 6.5, 1.29], [6.05, 7.79, 1.34], [10.58, 5.19, 1.33], [3.8, 6.49, 1.34], [10.56, 7.79, 1.28], [3.82, 1.26, 1.33], [6.07, 2.57, 1.34], [3.78, 3.87, 1.4], [8.32, 1.26, 1.37], [1.58, 2.59, 1.41], [8.32, 3.88, 1.34], [7.17, 3.24, 3.61], [9.44, 4.56, 3.6], [7.15, 5.85, 3.62], [2.65, 3.24, 3.62], [4.92, 4.56, 3.62], [11.66, 5.85, 3.6], [9.41, 7.16, 3.6], [7.18, 0.63, 3.61], [4.9, 1.92, 3.6], [4.9, 7.16, 3.61], [2.67, 0.63, 3.6], [9.41, 1.92, 3.62], [8.27, 1.29, 5.86], [10.55, 2.6, 5.86], [8.25, 3.9, 5.87], [3.76, 1.29, 5.86], [6.02, 2.61, 5.85], [3.75, 3.9, 5.87], [10.53, 5.21, 5.86], [12.8, 6.52, 5.88], [10.5, 7.81, 5.86], [6.01, 5.21, 5.87], [8.27, 6.52, 5.85], [5.98, 7.81, 5.88], [4.84, 7.18, 8.14], [2.62, 0.64, 8.13], [9.35, 1.94, 8.08], [9.36, 7.17, 8.11], [7.14, 0.66, 8.08], [4.86, 1.95, 8.13], [2.61, 3.26, 8.12], [4.84, 4.58, 8.17], [11.62, 5.87, 8.15], [7.1, 3.27, 8.12], [9.38, 4.58, 8.1], [7.08, 5.89, 8.15], [5.88, 5.26, 10.39], [8.28, 6.56, 10.52], [5.96, 7.84, 10.5], [10.45, 5.2, 10.34], [12.67, 6.61, 10.5], [10.51, 7.84, 10.17], [3.76, 1.29, 10.35], [6.02, 2.57, 10.5], [3.67, 3.86, 10.5], [8.26, 1.32, 10.31], [10.59, 2.45, 10.15], [8.04, 4.13, 10.24], [4.63, 2.59, 12.76], [6.16, 5.16, 12.92], [7.6, 7.77, 12.77], [7.67, 2.56, 12.76], [9.15, 5.13, 12.76], [10.64, 7.76, 12.66], [10.72, 2.56, 12.75], [12.21, 5.19, 12.74], [13.65, 7.73, 12.78], [6.13, 1.68, 13.88], [7.67, 4.27, 13.93], [9.13, 6.91, 13.89], [9.16, 1.67, 13.91], [10.66, 4.3, 13.91], [12.14, 6.9, 13.9], [3.16, 1.66, 13.92], [4.63, 4.29, 13.94], [6.13, 6.91, 13.94], [4.64, 0.81, 15.06], [6.13, 3.41, 15.13], [7.64, 6.04, 15.13], [7.62, 0.8, 15.06], [9.14, 3.41, 15.14], [10.64, 6.04, 15.06], [1.62, 0.8, 15.12], [3.13, 3.42, 15.12], [4.61, 6.04, 15.13], [10.62, 7.78, 16.31], [7.64, 2.55, 16.35], [9.13, 5.15, 16.35], [13.64, 7.79, 16.34], [10.64, 2.55, 16.36], [12.13, 5.16, 16.34], [7.6, 7.79, 16.35], [4.6, 2.56, 16.35], [6.12, 5.17, 16.38], [9.09, 6.9, 17.54], [6.12, 1.7, 17.54], [7.6, 4.3, 17.63], [12.13, 6.9, 17.55], [9.12, 1.68, 17.6], [10.62, 4.3, 17.59], [6.09, 6.9, 17.64], [3.09, 1.69, 17.59], [4.61, 4.3, 17.62], [9.3, 3.29, 11.36]], "top_of_the_easiest_route_A": [[6.08, 7.78, 22.3], [3.79, 1.31, 22.15], [10.63, 2.57, 22.5], [10.6, 7.78, 22.23], [8.43, 1.29, 22.16], [6.06, 2.59, 22.18], [3.84, 3.87, 22.32], [6.07, 5.16, 22.48], [12.87, 6.44, 22.18], [8.34, 3.87, 22.3], [10.64, 5.1, 22.15], [8.3, 6.46, 22.19], [10.6, 6.02, 18.74], [7.62, 0.83, 18.73], [9.1, 3.43, 18.81], [4.58, 6.04, 18.8], [1.58, 0.82, 18.81], [3.08, 3.43, 18.8], [7.6, 6.05, 18.8], [4.58, 0.82, 18.74], [6.09, 3.43, 18.8], [9.11, 5.2, 19.95], [10.59, 7.78, 19.71], [7.58, 2.53, 19.94], [12.1, 5.19, 19.9], [13.57, 7.78, 19.94], [10.6, 2.55, 20.03], [6.1, 5.18, 20.01], [7.62, 7.78, 19.95], [4.6, 2.54, 19.9], [6.13, 5.23, 1.36], [8.38, 6.54, 1.29], [6.11, 7.83, 1.33], [10.63, 5.23, 1.33], [3.86, 6.53, 1.34], [10.61, 7.83, 1.27], [3.87, 1.3, 1.33], [6.12, 2.61, 1.34], [3.84, 3.9, 1.4], [8.36, 1.29, 1.38], [1.63, 2.62, 1.4], [8.37, 3.92, 1.32], [7.27, 3.31, 3.6], [9.54, 4.63, 3.59], [7.26, 5.92, 3.6], [2.75, 3.31, 3.61], [5.03, 4.63, 3.62], [11.77, 5.92, 3.57], [9.52, 7.23, 3.59], [7.28, 0.7, 3.61], [5.0, 1.99, 3.59], [5.0, 7.23, 3.6], [2.78, 0.7, 3.6], [9.52, 2.0, 3.6], [8.42, 1.4, 5.85], [10.7, 2.7, 5.86], [8.39, 4.0, 5.83], [3.9, 1.4, 5.86], [6.16, 2.71, 5.84], [3.9, 4.01, 5.85], [10.69, 5.32, 5.82], [12.95, 6.63, 5.86], [10.65, 7.92, 5.84], [6.16, 5.32, 5.86], [8.42, 6.63, 5.83], [6.14, 7.92, 5.86], [5.04, 7.32, 8.13], [2.8, 0.79, 8.16], [9.54, 2.08, 8.11], [9.55, 7.32, 8.09], [7.33, 0.81, 8.07], [5.05, 2.09, 8.13], [2.81, 3.4, 8.1], [5.06, 4.71, 8.18], [11.84, 6.02, 8.12], [7.29, 3.4, 8.07], [9.65, 4.71, 7.96], [7.27, 6.04, 8.1], [6.23, 5.45, 10.37], [8.56, 6.8, 10.52], [6.1, 8.08, 10.52], [10.72, 5.39, 10.29], [12.93, 6.69, 10.45], [10.73, 8.04, 10.19], [3.94, 1.46, 10.35], [6.18, 2.79, 10.6], [3.94, 4.04, 10.52], [8.42, 1.47, 10.34], [10.69, 2.81, 10.2], [8.49, 4.48, 9.94], [4.5, 2.5, 12.81], [6.05, 4.97, 12.88], [7.51, 7.66, 12.74], [7.54, 2.39, 13.02], [8.97, 5.07, 12.68], [10.49, 7.68, 12.68], [10.53, 2.46, 12.67], [12.06, 5.12, 12.74], [13.61, 7.68, 12.77], [5.98, 1.58, 13.95], [7.56, 4.21, 14.02], [9.02, 6.83, 13.9], [9.1, 1.59, 13.95], [10.54, 4.23, 13.86], [12.06, 6.84, 13.88], [3.02, 1.61, 13.89], [4.51, 4.23, 13.96], [6.04, 6.81, 13.92], [4.54, 0.75, 15.09], [6.02, 3.36, 15.19], [7.56, 5.98, 15.12], [7.56, 0.71, 15.12], [9.09, 3.38, 15.15], [10.56, 5.99, 15.04], [1.55, 0.75, 15.12], [3.03, 3.38, 15.09], [4.53, 5.97, 15.11], [10.56, 7.73, 16.32], [7.59, 2.52, 16.37], [9.08, 5.12, 16.35], [13.6, 7.74, 16.35], [10.59, 2.52, 16.36], [12.07, 5.12, 16.34], [7.54, 7.74, 16.35], [4.53, 2.52, 16.36], [6.06, 5.14, 16.38], [9.06, 6.88, 17.55], [6.09, 1.68, 17.56], [7.58, 4.28, 17.64], [12.11, 6.88, 17.55], [9.09, 1.67, 17.6], [10.6, 4.29, 17.59], [6.07, 6.89, 17.63], [3.07, 1.67, 17.59], [4.58, 4.29, 17.62], [8.07, 3.43, 11.41]]}, "run_times": ["search for forms and paths on the learned potential PET-MAD (136 atoms): 1,848 s on 16 vCPUs (Intel Xeon).", "r²SCAN relaxations of forms, paths and saddles in the DFT code, 7 runs (136 atoms): 17 to 107 s each on one H100.", "force constants on the learned potential PET-MAD, from which DFT's optimiser starts, 6 runs (136 atoms): 34 to 84 s each on 8 vCPUs (AMD EPYC, Intel Xeon).", "search for forms and paths on the learned potential PET-MAD, 10 runs (82 to 136 atoms): 2 to 380 s each on 8 vCPUs (AMD EPYC, Intel Xeon).", "r²SCAN single point, with a search for lower electronic states, in the DFT code, 10 runs (136 to 433 atoms): 38 to 69 s each on one H100.", "PBEsol stresses of the perfect crystal, for its lattice, in the DFT code (3 atoms): 20 s on 16 vCPUs (AMD EPYC).", "PBEsol single point, with a search for lower electronic states, in the DFT code, 4 runs (136 to 433 atoms): 23 to 37 s each on one H100.", "RPBE stresses of the perfect crystal, for its lattice, in the DFT code (3 atoms): 19 s on 16 vCPUs (AMD EPYC).", "RPBE single point, with a search for lower electronic states, in the DFT code, 4 runs (136 to 433 atoms): 20 to 32 s each on one H100.", "r²SCAN single point, with a search for lower electronic states, in the DFT code (135 atoms): 41 s on one H200.", "PBEsol single point, with a search for lower electronic states, in the DFT code (135 atoms): 19 s on one H200.", "RPBE single point, with a search for lower electronic states, in the DFT code (135 atoms): 23 s on one H200.", "r²SCAN relaxations of forms, paths and saddles in the DFT code, 3 runs (82 atoms): 213 to 422 s each on 8 vCPUs (AMD EPYC 9755).", "r²SCAN single point, with a search for lower electronic states, in the DFT code, 6 runs (81 to 82 atoms): 230 to 866 s each on 8 vCPUs (AMD EPYC, AMD EPYC 9755, Intel Xeon).", "PBEsol single point, with a search for lower electronic states, in the DFT code, 5 runs (81 to 82 atoms): 78 to 188 s each on 8 vCPUs (AMD EPYC, AMD EPYC 9755).", "RPBE single point, with a search for lower electronic states, in the DFT code, 5 runs (81 to 82 atoms): 99 to 228 s each on 8 vCPUs (AMD EPYC, AMD EPYC 9755).", "r²SCAN relaxation (82 atoms): 219 s on 8 vCPUs (Intel Xeon).", "rev-vdW-DF2 stresses of the perfect crystal, for its lattice, in the DFT code (3 atoms): 36 s on 16 vCPUs (Intel Xeon).", "rev-vdW-DF2 single point, with a search for lower electronic states, in the DFT code, 2 runs (81 to 82 atoms): 112 to 179 s each on 8 vCPUs (AMD EPYC, Intel Xeon).", "r²SCAN relaxation (433 atoms): 22 s on one H100.", "rev-vdW-DF2 single point, with a search for lower electronic states, in the DFT code, 2 runs (432 to 433 atoms): 22 to 34 s each on one H100."]}